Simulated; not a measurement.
{"film": "amorphous InGaZnO₄ (cooled at 3 K/ps)", "defect": "one added F", "series": "Added F atoms in amorphous InGaZnO₄ (cooled at 3 K/ps), from site to site", "method": "Plane-wave PAW DFT in our DFT code, at the one k-point (¼, ¼, ¼) and at the film's own fixed lattice. r²SCAN found the structures, with the middle of a smooth cutoff at 330 eV in the searches and then at 540 eV. HSE06, DD-PBE0 and HISS are single points at those structures, at 510 eV. DD-PBE0 has 1/ε∞ = 0.275 of exact exchange, by the film's calculated ε∞, and HISS is a double range-separated hybrid. An even number of electrons was relaxed without spin, and then tested for a lower magnetic state in r²SCAN, but not in the hybrids. \"HSE06, relaxed\" is no single point, but has each structure converged again in HSE06. At each charge DFT relaxed starting structures about the site. Where a first round of those gave a form of the wanted sort, with an even number of electrons, a learned potential proposed more. The lowest form of that sort was taken, which needn't be the lowest in the cell. Where hops were searched, it then settled, step by step, into any lower minimum that it reaches with its charge kept, either over less than 0.2 eV or, if that minimum is no hop away, by a way no higher than its lowest hop. The film wasn't annealed about it. Only the ion F⁻ was searched, between the film's atoms or in the place of an O that it pushes out. The first starts lay within about 3.5 Å of the chosen O, and were followed wherever they relaxed to. A hop moves the defect by over 1.5 Å, or changes which anions are bonded to each other. It keeps its charge all the way, and in r²SCAN has a barrier back of at least 0.15 eV. Ways on which the charge leaves for a band weren't aimed at, and don't count. A move of under 2.5 Å counts only if the ion both loses a metal and gains one. Changing places with an O was hardly searched. A hop may only cross the void that it's in, and leaving that can take several times as much, so the lowest doesn't show how mobile it is. A hop's barrier is r²SCAN's highest saddle over the start, with no zero-point energy or correction for images. Where it has several, those within 0.1 eV of that one were tested too, and some lower ones, as where its prefactor is large. Its rate adds the waiting time over any of them that lengthens the wait by a quarter or more in some method. An untested one may still be the slowest. A rate is along that one way, and counts no time in any minimum but the start. A hop's end may fall further. A single hop may be undone, so these aren't the activation energies of diffusion. Climbing-image nudged elastic bands (NEBs) ran towards the likeliest neighbouring minima. A saddle was sought at each hump, and any that converged was relaxed down both sides, until saddles, or NEBs with no hump, joined the two ends, or a few rounds had run. The lowest hops found are given, with each sort of end in turn. Rates are from harmonic transition-state theory with quantum modes and no thermal expansion, times Skodje and Truhlar's tunnelling factor for a parabolic barrier. A prefactor is one saddle's rate divided by exp(−barrier/kT), so it includes the zero-point energy, which the barrier leaves out. Every method's rate has r²SCAN's prefactor, in which any other mode within 15 cm⁻¹ of zero counts as 15. The modes are the whole cell's, at the lower cutoff. Structures and charges are r²SCAN's. A way that was still unjoined after a few rounds of NEBs was dropped, unless those put it under every joined hop, in which case more were run. In, Ga and Zn count as bonded to O, F or N within 2.65, 2.35 and 2.5 Å, and to Cl within 0.35 more. Two anions are bonded within 2.1 Å, or 2.3 with Cl. A metal's count of O leaves out an added O₂. Its bond to O is broken or made if it passes that length by 0.15 Å on both sides.", "film's_making": "The film is modelled by 8 cubic, periodic and stoichiometric cells of 168 atoms, with no surface and no hydrogen of their own. A learned potential cooled each from a melt, at 3 K/ps from 1,900 to 700 K, at no pressure. r²SCAN relaxed the cells to zero pressure, though a cube keeps a shear stress of about 1 GPa, and aged them: it put a vacancy (neutral, and +2) or a proton at each O, or a hydride beside each metal atom, relaxed, undid that and relaxed again, and kept any form that was over 0.04 eV lower with no O–O or metal–metal bond. A wider search can still find lower ones. A sputtered or ALD film isn't made so, and its structure may differ.", "known_errors": "At 14 sites of seven such defects in two compositions, r²SCAN's search was repeated with about twice the starts and paths. Two, of F and Cl in an O's place, found lower starts and hadn't ended. Of the others' 14 lowest barriers, eight stayed within 0.05 eV, and six fell, by 3 to 23%, so a lower hop is often missed. Converged again in cells four times as large, in r²SCAN at the lower cutoff, 13 barriers moved by 0.06 eV (root mean square; 4% of their mean), and one of them by about 20%. Another, which moves 26 atoms, didn't converge there. At the same structures, 94 r²SCAN barriers, none of them O₂'s, differed in VASP by 0.05 eV (root mean square; 4% of their mean), and the oxide ion's by 9%. Against the RPA at the same structures, 131 barriers of F, Cl, N₂ and the oxide ion differed by 8% in r²SCAN, 4% in HSE06, 5% in DD-PBE0 and 14% in HISS (root mean squares, over their mean of 1.3 eV). These defects' prefactors weren't tested, and nor was the harmonic approximation.", "lab_check": "We know of no measured barrier or rate that is surely this defect's, so these values are unchecked.", "cell": {"atoms": "In24 Ga24 Zn24 O96", "side_Å": 12.88, "film's_density_g/cm³": 5.88}, "site": "cell 5, site 91, an O that was chosen at random, apart from its cell's others", "charges": [{"charge": "−1", "start": {"it_is": "a fluoride ion", "its_anions": [{"atom": "F", "its_metals_(and_how_many_O_each_has)": "Ga at 1.99 Å (4 O), In at 2.19 Å (5 O)", "Bader_charge_e": -0.8}]}, "search": "21 relaxations at neighbouring places, 29 NEBs and 16 saddles, some of which may be the same", "hops": [{"hop": "F moves to another place", "its_move_Å": 5.58, "its_metals": {"kept": "none", "lost": "InGa", "gained": "In2"}, "saddles_on_the_way": 1, "film's_change": {"furthest_move": "F by 5.58 Å", "move_over_0.5_Å": "1 F, 1 O and 1 Ga", "bonds_broken": "1 In–O and 1 Ga–O", "bonds_made": "1 Ga–O"}, "saddle": {"its_unstable_mode_moves_most": "F", "its_anions": [{"atom": "F", "its_metals_(and_how_many_O_each_has)": "Zn at 2.05 Å (4 O), In at 2.25 Å (6 O), Zn at 2.43 Å (4 O)", "Bader_charge_e": -0.79}], "atoms_within_3.5_Å_of_the_moving_F_xyz": "F 0.00 0.00 0.00; Zn 0.99 -1.77 -0.30; In 0.20 1.11 -1.95; Zn -1.30 -1.74 1.09; O 0.51 -1.01 -2.20; O 0.44 -1.60 1.87; O -1.46 1.97 -0.96; O 1.22 1.38 2.13; Ga 0.71 -0.16 2.95; O -0.60 -3.00 -0.40; O 2.38 1.82 -0.83; O -2.63 -0.59 -1.83; In -1.25 -2.22 -2.27", "imaginary_wavenumber_cm⁻¹": 75}, "end": {"it_is": "a fluoride ion", "its_anions": [{"atom": "F", "its_metals_(and_how_many_O_each_has)": "In at 2.18 Å (5 O), In at 2.19 Å (5 O)", "Bader_charge_e": -0.79}]}, "end_over_the_start_eV": {"r²SCAN": 0.47, "HSE06": 0.46, "DD-PBE0": 0.44, "HISS": 0.33, "HSE06, relaxed": 0.47}, "barrier_eV": {"r²SCAN": 1.51, "HSE06": 1.47, "DD-PBE0": 1.46, "HISS": 1.39, "HSE06, relaxed": 1.47}, "barrier's_range_across_methods": {"eV": 0.12, "percent_of_their_mean": 8}, "zero-point_change_eV": 0.04, "rates": {"100 °C": {"prefactor_THz": 6.3, "log10_of_the_rate_per_second": {"r²SCAN": -7.5, "HSE06": -7.1, "DD-PBE0": -6.9, "HISS": -6.0, "HSE06, relaxed": -7.0}, "range_in_decades": 1.6}, "250 °C": {"prefactor_THz": 8.2, "log10_of_the_rate_per_second": {"r²SCAN": -1.6, "HSE06": -1.3, "DD-PBE0": -1.2, "HISS": -0.5, "HSE06, relaxed": -1.2}, "range_in_decades": 1.1}, "400 °C": {"prefactor_THz": 9.2, "log10_of_the_rate_per_second": {"r²SCAN": 1.7, "HSE06": 1.9, "DD-PBE0": 2.0, "HISS": 2.6, "HSE06, relaxed": 2.0}, "range_in_decades": 0.9}}}, {"hop": "F moves to another place", "its_move_Å": 5.2, "its_metals": {"kept": "none", "lost": "InGa", "gained": "InZn2"}, "saddles_on_the_way": 1, "film's_change": {"furthest_move": "F by 5.20 Å", "move_over_0.5_Å": "1 F and 1 O", "bonds_made": "1 Zn–O"}, "saddle": {"its_unstable_mode_moves_most": "F", "its_anions": [{"atom": "F", "its_metals_(and_how_many_O_each_has)": "Ga at 1.95 Å (4 O), Zn at 2.09 Å (4 O), Zn at 2.44 Å (4 O)", "Bader_charge_e": -0.81}], "atoms_within_3.5_Å_of_the_moving_F_xyz": "F 0.00 0.00 0.00; Ga 1.55 -0.74 0.93; Zn -1.37 -0.73 1.40; O 2.26 0.80 -0.06; Zn -0.77 0.10 -2.31; O 0.24 -1.75 1.74; O -2.39 0.61 0.30; Ga 1.14 2.21 -0.48; O -0.31 2.02 -1.70; O 0.78 -1.01 -2.41; O 2.41 -1.99 -0.18; O 0.05 3.09 0.80; In -2.16 2.54 -0.33; In 2.78 -0.53 -1.83; O 2.54 -0.08 2.37; O -2.38 -1.29 -2.21", "imaginary_wavenumber_cm⁻¹": 74}, "end": {"it_is": "a fluoride ion", "its_anions": [{"atom": "F", "its_metals_(and_how_many_O_each_has)": "Zn at 2.07 Å (4 O), In at 2.15 Å (5 O), Zn at 2.49 Å (4 O)", "Bader_charge_e": -0.8}]}, "end_over_the_start_eV": {"r²SCAN": 0.83, "HSE06": 0.88, "DD-PBE0": 0.88, "HISS": 0.9, "HSE06, relaxed": 0.88}, "barrier_eV": {"r²SCAN": 1.71, "HSE06": 1.69, "DD-PBE0": 1.68, "HISS": 1.67, "HSE06, relaxed": 1.69}, "barrier's_range_across_methods": {"eV": 0.03, "percent_of_their_mean": 2}, "zero-point_change_eV": 0.03, "rates": {"100 °C": {"prefactor_THz": 0.61, "log10_of_the_rate_per_second": {"r²SCAN": -11.3, "HSE06": -11.0, "DD-PBE0": -10.9, "HISS": -10.8, "HSE06, relaxed": -11.0}, "range_in_decades": 0.4}, "250 °C": {"prefactor_THz": 0.69, "log10_of_the_rate_per_second": {"r²SCAN": -4.6, "HSE06": -4.4, "DD-PBE0": -4.4, "HISS": -4.3, "HSE06, relaxed": -4.4}, "range_in_decades": 0.3}, "400 °C": {"prefactor_THz": 0.73, "log10_of_the_rate_per_second": {"r²SCAN": -0.9, "HSE06": -0.8, "DD-PBE0": -0.7, "HISS": -0.7, "HSE06, relaxed": -0.8}, "range_in_decades": 0.2}}}], "barriers_of_the_other_hops_that_were_found,_in_r²SCAN_at_the_lower_cutoff_eV": [1.85, 2.23, 2.47]}], "note_on_the_runs": "A run of rough relaxations has up to four, with the time of all and the steps of the longest.", "run_times": ["rough r²SCAN relaxations of a search, in our DFT code, 6 runs (169 atoms): 357 to 1,150 s each on 4 vCPUs (AMD EPYC, Intel Xeon).", "rough r²SCAN bands, with their saddles and descents, in our DFT code, 29 runs (169 atoms): 281 to 8,755 s each on 4 vCPUs (AMD EPYC, Intel Xeon).", "r²SCAN saddle search and single point, in our DFT code, 2 runs (169 atoms): 598 to 884 s each on 8 vCPUs (Intel Xeon).", "single points in HSE06, DD-PBE0, HISS, with the search for lower states, in our DFT code, 4 runs (169 atoms): 962 to 2,738 s each on 16 vCPUs (AMD EPYC, Intel Xeon).", "HSE06 saddle search and single point, in our DFT code, 2 runs (169 atoms): 984 to 1,086 s each on 16 vCPUs (AMD EPYC).", "r²SCAN relaxation and single point, in our DFT code, 2 runs (169 atoms): 454 to 458 s each on 8 vCPUs (Intel Xeon).", "HSE06 relaxation and single point, in our DFT code, 2 runs (169 atoms): 572 to 1,428 s each on 16 vCPUs (AMD EPYC, Intel Xeon).", "the whole cell's rough r²SCAN force constants, by finite differences, in our DFT code, 3 runs (169 atoms): 13,261 to 16,459 s each on 4 vCPUs (AMD EPYC)."]}